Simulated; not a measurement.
{"title": "Diffusion of Pt through orthorhombic MoN, as an interstitial", "series": ["Guests in orthorhombic MoN, between the sites", "Pt in conducting nitrides, between the sites"], "method": "Plane-wave PAW DFT in our DFT code, in a neutral periodic cell of the ideal crystal, of fixed size, at 0 K, with no zero-point energy or spin–orbit coupling. The learned potential PET-OMat-S 1.0 proposed starting structures, and gives none of the values. r²SCAN relaxed them with quicker settings: a 2×2×2 k-mesh, a smearing of 0.2 eV, coarser grids, larger cores for a host's late metals, and plane waves that fade out around 390 eV. r²SCAN's energies are single points at those structures, on a 7×7×6 mesh (interpolated from a coarser one) with that cutoff at 570 eV and a search for lower electronic and magnetic states, and are extrapolated from a smearing of 0.1 eV to none. PBEsol, RPBE and optB86b-vdW gave single points on the coarse mesh, with spin only where r²SCAN has moments and with those structures stretched to each one's own lattice, and take r²SCAN's correction for the mesh.", "search": "The potential found 30 forms and tried 128 paths between them. r²SCAN then made 32 relaxations, screened the saddles that could matter by single points, and made 24 climbing-image elastic bands, from bent starts. No saddle's vibrations were calculated. The search lets the guest push out a host atom that stays near, but adds no other defect to the ideal crystal. This is diffusion through the perfect lattice, while in a real film grain boundaries are often much faster.", "definitions": "The migration barrier is the highest saddle of the lowest path found on which the guest can travel without end, over the defect's lowest form. The highest saddle over the guest's own element is the solution energy plus the barrier. The guest comes from face-centred cubic Pt. A relaxation volume is by how much the defect would swell the crystal at a fixed shape (which the bulk modulus also assumes), and directions are on the conventional cell's three axes.", "known_errors": "Interstitials' barriers in compounds haven't been checked against measurements. In tests, a final mesh 1.6 times as dense moved 9 barriers by 0.01 eV on average (0.4% of their size, and 0.03 eV at most), and 21 vacancies' formation energies by 0.03 eV on average (1.4% of their size, and 0.13 eV at most). Cells of twice the size moved 14 barriers by 0.09 eV on average (3.0% of their size, and 0.39 eV at most), and 12 vacancies' formation energies by 0.07 eV on average (2.3% of their size, and 0.29 eV at most). VASP in our DFT code's place moved 7 barriers by 0.01 eV on average (0.3% of their size, and 0.02 eV at most), and 4 vacancies' formation energies by 0.01 eV on average (0.3% of their size, and 0.02 eV at most). The search can miss a lower path or form. Of 53 routes that a test searched again, twice as hard and with other potentials, 4 ended with a saddle or a resting form over 0.1 eV lower, and 2 with one that much higher, by up to 23% of the barrier. ", "doubts": ["Some of these results are doubtful; see the notes after them."], "host": {"name": "orthorhombic MoN", "structure": "MnP type, a distortion of the NiAs stacking, as a model of the hexagonal δ phase, which is unstable at 0 K in r²SCAN", "space_group": "Pnma (62)", "r²SCAN lattice constants, Å": [5.619, 2.854, 5.016], "r²SCAN bulk modulus, GPa": 355, "supercell": "96 sites, at least 10.24 Å from their images", "formation energy, eV per atom": {"r²SCAN": -0.51, "PBEsol": -0.6, "RPBE": -0.22, "optB86b-vdW": -0.59}, "r²SCAN mean Bader charges, e": {"Mo": 1.48, "N": -1.48}, "r²SCAN chemical potentials, in eV from the pure elements'": {"Mo-rich": {"Mo": 0.0, "N": -1.03}, "N-rich": {"Mo": -1.03, "N": 0.0}}}, "values": {"migration barrier, eV": {"r²SCAN": 2.84, "PBEsol": 3.05, "RPBE": 2.82, "optB86b-vdW": 2.95}, "solution energy, eV": {"r²SCAN": 8.1, "PBEsol": 7.88, "RPBE": 7.32, "optB86b-vdW": 7.73}, "highest saddle over the guest's own element, eV": {"r²SCAN": 10.94, "PBEsol": 10.93, "RPBE": 10.14, "optB86b-vdW": 10.68}, "directions": "That barrier is for travel along [0 1 0] or any equivalent.", "migration barrier within the (1 0 0) plane or any equivalent, eV": {"r²SCAN": 3.23, "PBEsol": 3.41, "RPBE": 3.12, "optB86b-vdW": 3.28}, "migration barrier in all three dimensions (an upper bound), eV": {"r²SCAN": 3.35, "PBEsol": 3.87, "RPBE": 3.42, "optB86b-vdW": 3.68}, "with the guest never resting on a host atom's site": {"lowest such form over the lowest of all, eV": {"r²SCAN": 1.49, "PBEsol": 1.49, "RPBE": 1.56, "optB86b-vdW": 1.56}, "migration barrier from that form, eV": {"r²SCAN": 1.86, "PBEsol": 2.41, "RPBE": 1.91, "optB86b-vdW": 2.15}}, "agreement": "r²SCAN, PBEsol, RPBE and optB86b-vdW put the migration barrier from 2.82 to 3.05 eV, a spread of 8% of r²SCAN's value."}, "rates": {"about": "Each is log₁₀ of a rate in s⁻¹, as ν exp(−E/kT) with that functional's energy. ν is 2.8 THz, the frequency in a sine-shaped well of the limiting hop's r²SCAN height, length and mass. That leaves out the entropy and the number of equivalent hops, which can add two or more decades, and an error of 0.1 eV is 0.75 decades at 400 °C.", "one interstitial's passages over the highest saddle": {"100 °C": {"r²SCAN": -25.9, "PBEsol": -28.8, "RPBE": -25.6, "optB86b-vdW": -27.4}, "400 °C": {"r²SCAN": -8.8, "PBEsol": -10.4, "RPBE": -8.7, "optB86b-vdW": -9.7}, "800 °C": {"r²SCAN": -0.9, "PBEsol": -1.9, "RPBE": -0.8, "optB86b-vdW": -1.4}}}, "the lowest form, in r²SCAN": {"form": "The guest is on a site of N, 0.03 Å from its centre. Empty or shared site: N (3.4 Å from the guest). An atom of N (2.7 Å from the guest) lies off the sites, 1.35 Å from an atom of N. An atom of N (3.9 Å from the guest) lies off the sites, 1.35 Å from an atom of N.", "guest's nearest atoms' distances, Å": {"Mo": [2.4, 2.42, 2.43, 2.44, 2.45, 2.47], "N": [2.72, 2.86, 2.88, 2.92, 2.93, 2.94, 3.02]}, "guest's Bader charge, e": -0.91, "guest's Bader volume, Å³": 16.3, "guest's moment, μB": 0.0, "relaxation volume, Å³": 24.7, "atoms around the guest (x y z from it, Å)": "Mo 1.42 -1.62 1.07; Mo 1.42 0.09 -1.96; Mo 1.45 1.63 1.09; Mo -1.56 -1.66 0.86; Mo -1.45 1.64 1.10; Mo -1.52 -0.18 -1.93; N -2.19 1.40 -0.79; N 0.02 2.86 0.00; N 0.03 -2.88 0.00; N -0.14 -1.44 2.53; N -0.04 -1.43 -2.55; N -0.15 1.43 -2.57; N -0.01 1.48 2.63; N 2.66 1.45 -0.79; N 2.67 -1.44 -0.86; N -2.79 0.02 1.70; N 2.80 -0.02 1.73; N -2.94 -1.37 -0.79"}, "the highest saddle, in r²SCAN": {"on a hop in which": "an atom of N moves 1.73 Å, the guest moves 1.51 Å and an atom of Mo moves 1.07 Å", "guest's nearest atoms' distances, Å": {"N": [1.86, 2.38], "Mo": [2.27, 2.29]}, "guest's Bader charge, e": -0.15, "guest's Bader volume, Å³": 14.4, "guest's moment, μB": 0.0, "relaxation volume, Å³": 26.3, "atoms around the guest (x y z from it, Å)": "N 1.72 -0.65 -0.27; Mo -1.03 0.99 -1.77; Mo -0.91 -0.87 1.91; N -2.15 0.79 0.64; N 0.59 2.34 -0.26; N 0.65 0.80 2.33; Mo -0.84 -2.13 -1.28; Mo 2.11 1.05 -1.23; Mo 2.12 -0.57 1.64; Mo -0.75 2.33 1.55; N -2.11 -2.08 0.57; N 0.71 0.86 -2.89; N -2.30 -0.63 -2.02; N 0.75 -2.07 2.29; Mo 2.07 2.19 1.28; Mo 2.13 -2.27 -1.20; N 0.55 -3.38 -0.23; N 0.71 -2.02 -2.75"}, "path": {"about": "Energies here are r²SCAN's with the quicker settings, over form A, which is the lowest with the final ones. These hops can be repeated without end, and each round advances the guest by 2.85 Å along [0 1 0] on average.", "forms": {"A": {"energy, eV": 0.0, "form": "The guest is on a site of N, 0.03 Å from its centre. Empty or shared site: N (3.4 Å from the guest). An atom of N (2.7 Å from the guest) lies off the sites, 1.35 Å from an atom of N. An atom of N (3.9 Å from the guest) lies off the sites, 1.35 Å from an atom of N."}, "B": {"energy, eV": 1.86, "form": "The guest is on a site of N, 0.23 Å from its centre. An atom of N lies off the sites, 1.87 Å from the guest."}, "C": {"energy, eV": 2.15, "form": "The guest lies off the sites, 1.1 Å from the nearest. Empty or shared site: Mo (1.1 Å from the guest). An atom of Mo (2.3 Å from the guest) lies off the sites, 1.94 Å from an atom of N."}}, "hops": [{"from": "A", "to": "B", "in which": "an atom of N moves 1.68 Å", "top, eV": 2.5}, {"from": "B", "to": "C", "in which": "an atom of N moves 1.73 Å, the guest moves 1.51 Å and an atom of Mo moves 1.07 Å", "top, eV": 2.81}, {"from": "C", "to": "B", "in which": "an atom of N moves 1.73 Å, the guest moves 1.51 Å and an atom of Mo moves 1.07 Å", "top, eV": 2.81}, {"from": "B", "to": "A", "in which": "an atom of N moves 1.68 Å", "top, eV": 2.5}]}, "notes_on_the_results": {"doubts": ["With the quicker settings the perfect supercell distorts by itself, and gains 0.07 eV. Its defects may distort it differently, so their energies are uncertain by about that much."]}, "run_times": ["r²SCAN relaxation of the perfect supercell, in our DFT code (96 atoms): 48 s on 16 vCPUs (AMD EPYC).", "r²SCAN single points at the full cutoff, on the fine mesh with a search for lower electronic states, and on the coarse mesh, in our DFT code, 10 runs (96 to 97 atoms): 683 to 1,975 s each on 16 vCPUs (AMD EPYC, AMD EPYC 9755, Intel Xeon).", "single points in PBEsol, RPBE, optB86b-vdW, in our DFT code, 2 runs (96 to 97 atoms): 85 to 1,509 s each on 8 vCPUs (AMD EPYC, AMD EPYC 9755).", "relaxations of a reference crystal or molecule in each functional, in our DFT code, 8 runs (1 to 8 atoms): 7 to 289 s each on 8 vCPUs (AMD EPYC, Intel Xeon).", "a search for forms and paths with the learned potential PET-OMat-S 1.0, which only proposes structures (97 atoms): 3,511 s on 8 vCPUs (AMD EPYC).", "a stretch of the search for the lowest path, which is many r²SCAN relaxations and elastic bands, in our DFT code, 4 runs (97 atoms): 2,490 to 3,541 s each on 16 vCPUs (AMD EPYC, Intel Xeon)."]}